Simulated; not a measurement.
{"property": "segregation of a dopant, solute or vacancy to a planar fault", "host": "Ge", "host_structure": "diamond-cubic", "fault": "intrinsic stacking fault on (1 1 1)", "guest": "As on a site of Ge, neutral, with its carrier, as in a heavily doped crystal", "series": ["Guests on sites of Ge at the intrinsic stacking fault on (1 1 1) in diamond-cubic Ge"], "definition": "A segregation energy is that of the cell with the guest at a site, less that with it at the reference, 12.7 Å from the fault's middle. A negative one means that the fault binds the guest. The record is for this charge alone, which needn't be the stable one. The dopant's carrier stays in the cell, at 2.3×10²⁰ per cm³, so a shallow one stands for a heavily doped crystal, and not for a lone neutral dopant.", "method": "r²SCAN in VASP 6.6.1, with plane waves and PAW, in a fixed periodic cell of 192 sites, in which the faults lie 26 Å apart and the guest 13.9 Å from its images. The learned potential PET-MAD, which knows no charge, relaxed 20 starts, with the guest or its neighbours pushed off each site. r²SCAN relaxed every atom, from each ideal site, shaken and without symmetry. It took the PAW files Ge and As, and our own optimiser moved the atoms. Any Bader charges are critic2's, on VASP's grid, and any moments are within the PAW spheres. The plane waves had a cutoff of 350 eV, with Gaussian smearing of 0.05 eV, and energies are taken to zero width. It was relaxed on 3×3×1 k-points, and its energy is on 5×5×2. Each final structure was run with and without spin, on the coarser mesh, unless it had closed shells and a gap of over 0.4 eV, and the lower state kept. HSE06 and PBEsol repeated the main sites as single points on r²SCAN's structures, at 350 and 350 eV. The structures were scaled by 1.004 for PBEsol, which brings the pure host to that functional's own volume. HSE06 began from r²SCAN's spin, at the one k-point (¼, ¼, ¼) and with a coarser grid for the orbitals, and its energies add r²SCAN's change from those to its own mesh and grid. There is no spin–orbit coupling, and no vibration or temperature. Neighbours are listed out to 3.00 Å, or to 1.22 times the nearest one's distance if that is more. The clean fault's and the perfect crystal's values are from smaller cells, with their own meshes and cutoffs.", "known_errors": "No segregation energy has been checked against a measurement. Wider or longer cells moved ten guests' energies by 0.003 eV (3%) on average, and at most by 0.019. A search with about three times the starts, and harder shakes, changed one of 32 cases drawn at random by over 0.01 eV: an interstitial H, by 0.08. None of those guests had a lone pair. Any checks and tests that are quoted were made in another program, our DFT code, on like cells. On 33 cases in semiconductors, the two programs' segregation energies differed on average by 0.005 eV (2%) in r²SCAN and 0.004 (2%) in HSE06, and at most by 0.04 of 1.5 eV.", "doubts": ["Some of these results are doubtful; see the notes after them."], "segregation_energy_on_the_site_nearest_the_fault's_middle_eV": {"r2SCAN": -0.052, "HSE06": -0.053, "PBEsol": -0.033}, "agreement": "The methods agree on the sign. They span 0.02, or 43% of their mean size.", "sites": [{"height_ang": -0.41, "segregation_energy_eV": {"r2SCAN": -0.052, "HSE06": -0.053, "PBEsol": -0.033}, "r2SCAN": {"without_the_guest": {"stacking": "hexagonal", "neighbours_ang": "3 Ge at 2.462, 1 Ge at 2.476"}, "neighbours_ang": "3 Ge at 2.508, 1 Ge at 2.525", "move_off_the_site_ang": 0.01, "bader_charge_e": -0.4, "segregation_on_the_coarser_mesh_eV": -0.028}}, {"height_ang": -2.89, "segregation_energy_eV": {"r2SCAN": -0.029, "HSE06": -0.029, "PBEsol": -0.023}, "r2SCAN": {"without_the_guest": {"stacking": "hexagonal", "neighbours_ang": "3 Ge at 2.460, 1 Ge at 2.476"}, "neighbours_ang": "3 Ge at 2.507, 1 Ge at 2.522", "move_off_the_site_ang": 0.0, "bader_charge_e": -0.4, "segregation_on_the_coarser_mesh_eV": -0.019}}, {"height_ang": -3.71, "segregation_energy_eV": {"r2SCAN": -0.037}, "r2SCAN": {"without_the_guest": {"stacking": "cubic", "neighbours_ang": "4 Ge at 2.460"}, "neighbours_ang": "4 Ge at 2.506", "move_off_the_site_ang": 0.0, "bader_charge_e": -0.4, "segregation_on_the_coarser_mesh_eV": -0.02}}, {"height_ang": -10.27, "segregation_energy_eV": {"r2SCAN": -0.005}, "r2SCAN": {"without_the_guest": {"stacking": "cubic", "neighbours_ang": "4 Ge at 2.459"}, "neighbours_ang": "4 Ge at 2.507", "move_off_the_site_ang": 0.0, "bader_charge_e": -0.4, "segregation_on_the_coarser_mesh_eV": 0.0}}, {"height_ang": -12.73, "role": "the reference", "stands_at_eV": 0.0, "r2SCAN": {"without_the_guest": {"stacking": "cubic", "neighbours_ang": "4 Ge at 2.459"}, "neighbours_ang": "4 Ge at 2.506", "move_off_the_site_ang": 0.0, "bader_charge_e": -0.4}}], "relaxation_volume_at_the_reference_from_the_cell's_pressure_r2SCAN_ang3": 8.3, "clean_fault_r2SCAN": {"energy_mJ_per_m2": 77.3, "expansion_along_the_normal_ang": 0.038, "volume_for_each_site_ang3": 22.94}, "perfect_crystal_r2SCAN": {"space_group": "Fd-3m (227)", "unstrained_cell_to_which_the_indices_refer": {"a_ang": 5.68, "b_ang": 5.68, "c_ang": 5.68, "alpha": 90.0, "beta": 90.0, "gamma": 90.0}, "bulk_modulus_at_fixed_shape_and_sites_GPa": 73, "unstrained_gap_on_its_own_denser_mesh_eV": 0.37}, "structures_r2SCAN": {"about": "The atoms are those nearest the guest, in Å from it, with z along the fault's normal.", "cell_ang": [[12.049, -6.957, 0.0], [0.0, 13.913, 0.0], [0.0, 0.0, 26.272]], "at_a_height_of_-0.41_ang": ["As 0.000 0.000 0.000", "Ge -2.047 1.182 0.834", "Ge 2.048 1.182 0.834", "Ge 0.001 -2.365 0.834", "Ge 0.001 0.000 -2.525", "Ge -2.029 -3.476 -0.020", "Ge 1.996 3.496 -0.019", "Ge 2.030 -3.476 -0.019", "Ge -4.024 -0.020 -0.020", "Ge -1.995 3.496 -0.020", "Ge 4.026 -0.020 -0.020", "Ge -2.003 1.157 3.314", "Ge 2.005 1.158 3.313", "Ge 0.001 -2.315 3.314", "Ge 0.001 -2.340 -3.297", "Ge -2.025 1.170 -3.298", "Ge 2.028 1.170 -3.299", "Ge 0.002 0.000 4.132"], "at_the_reference": ["As 0.000 0.000 0.000", "Ge 2.046 1.181 -0.835", "Ge -0.001 -2.363 -0.835", "Ge -2.047 1.182 -0.835", "Ge 0.000 0.000 2.508", "Ge 1.998 3.495 0.014", "Ge 4.025 -0.017 0.014", "Ge 2.027 -3.477 0.014", "Ge -4.025 -0.018 0.014", "Ge -1.998 3.494 0.014", "Ge 1.999 1.154 -3.299", "Ge -2.028 -3.478 0.014", "Ge 0.000 -2.308 -3.299", "Ge -1.999 1.154 -3.300", "Ge 2.027 -1.171 3.279", "Ge 0.000 2.341 3.278", "Ge -2.028 -1.171 3.279"]}, "notes_on_the_results": {"doubts": ["In HSE06 a structure had a closed gap at its one k-point."]}, "run_times": ["r²SCAN relaxation of the perfect crystal, in VASP (2 atoms): 169 s on 16 vCPUs (AMD EPYC).", "r²SCAN relaxation of a fault, with single points of it and of the perfect crystal, in VASP (16 atoms): 243 s on 32 vCPUs (AMD EPYC).", "a search of a guest's sites and forms on the learned potential PET-MAD (192 atoms): 74 s on 16 vCPUs (AMD EPYC).", "r²SCAN runs of the wide cell without a guest, in VASP, 2 runs (192 atoms): 1,403 to 3,883 s each on 32 vCPUs (AMD EPYC).", "r²SCAN relaxation and single point of a guest at one site, in VASP, 5 runs (192 atoms): 7,940 to 14,706 s each on 32 vCPUs (AMD EPYC).", "HSE06 single points on r²SCAN's structures, in VASP, 3 runs (192 atoms): 2,157 to 2,970 s each on 32 vCPUs (AMD EPYC).", "PBEsol search for the perfect crystal's volume, in VASP (2 atoms): 15 s on 16 vCPUs (AMD EPYC).", "PBEsol single points on r²SCAN's structures, in VASP, 3 runs (192 atoms): 4,436 to 6,628 s each on 32 vCPUs (AMD EPYC, Intel Xeon)."]}